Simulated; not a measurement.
{"subject": "Diffusion of N along the coincidence interface of Cu(111) with N-terminated wurtzite AlN(000-1)", "series": ["Solutes and the host's own atoms diffusing along the coincidence interface of Cu(111) with N-terminated wurtzite AlN(000-1), in which the moving element changes", "Diffusion of N along interfaces of Cu (fcc), in which the liner or cap changes"], "method": "Plane-wave PAW r²SCAN, at a cutoff of 510 eV, with no spin–orbit coupling, zero-point energy, tunnelling or entropy. The periodic cell has 160 sites and one defect, 9.1 Å from its images. Its size is fixed, as are the atoms at its second interface, 14.5 Å away through the Cu and 10.2 Å on the other side. The perfect crystal's cell has 108 sites, and meshes that are about as dense. A learned potential proposed the defect's forms and the hops between them, some of several atoms at once, from 4.5 Å into the Cu, where heights are negative, to 1.0 Å beyond the interface. The guest wasn't tried on the sites of the AlN or inside that, where it may lie lower. An optimiser of ours then relaxed on r²SCAN's forces the forms that might be lowest, and the forms and saddles of the lowest routes, aiming at 0.03 eV/Å, on 6 k-points and with a Gaussian smearing of 0.25 eV. Those runs had no spin. Hops in which atoms pass from site to site in a ring round the cell were left out. Each relaxed hop was traced from end to end, in steps that move no atom by more than about 1 Å, so a short one may have no points but its ends and its top. No frequencies were calculated. Each energy is a single point on 34 k-points, with a search for lower electronic states, extrapolated from a smearing of 0.15 eV. There the program solves a few k-points and interpolates to the rest, and the search's trials take a coarser mesh. The other methods are such single points on r²SCAN's deciding structures, on 34 k-points, scaled to their own volume of Cu: PBEsol (480 eV, lengths × 0.9964) and RPBE (480 eV, lengths × 1.0269). Lengths, charges and moments are r²SCAN's. A route is a chain of hops that carries N on without end, at least partly along the named direction, and its migration barrier is its highest point over that defect's lowest form. Each activation energy counts from the lowest state in its own cell, so where the interface binds the mover it can have a higher one than the crystal and still carry more. An activation energy adds the cost of forming that defect from the lowest state of N in the same cell, with the host's atoms taken from or given to the perfect crystal. N was made to travel only as an interstitial.", "known_errors": "In random cases without a gap, a second search, twice as hard and on another potential, changed the easiest direction's value by 0.03 eV on average (2% of the mean value), and by over 0.1 eV in 4 of 32, and the other direction's by 0.02 eV on average (1% of the mean value), and by over 0.1 eV in 3 of 32. In tests, mostly of metals' grain boundaries, a new search in a cell of about twice the area changed the easiest direction's value by 0.15 eV on average (8% of the mean value), and by over 0.1 eV in 7 of 12, and the other direction's by 0.13 eV on average (6% of the mean value), and by over 0.1 eV in 3 of 11. One ordered boundary or interface at 0 K isn't a real one, which is more disordered and has many routes.", "lab_check": "This sort missed its lab check, of activation energies along wires' interfaces. Differences between liners or caps were off by 0.39 eV, or 128% of their measured size. Real liners and caps are often amorphous, and ours are crystals.", "clean_interface": {"method": "r²SCAN", "surface_cells_of_wire_and_partner": [13, 9], "angle_between_their_shortest_lattice_vectors_deg": 13.9, "wire_strain_percent": 0, "partner_principal_strains_percent": [-2.2, -2.2], "wire_thickness_A": 14.5, "partner_thickness_A": 10.3, "wire_atoms_in_a_full_layer": 13, "wire_atoms_added_at_the_interface": -3, "wires_outer_layers": [{"atoms": 10, "spacing_from_the_partners_first_layer_A": 1.85}], "pairs_across_the_interface": {"Cu-Al": {"shortest_A": 2.76, "within_3.04_A": {"pairs_per_nm2": 25.0, "mean_A": 2.9}}, "Cu-N": {"shortest_A": 1.92, "within_2.44_A": {"pairs_per_nm2": 16.7, "mean_A": 2.06}}}, "work_of_parting_one_layer_within_the_wire_J_m2": 3.4, "found_by": "learned potentials' searches over translations and the number of the wire's atoms, with the lowest forms relaxed in r²SCAN. The orientation and termination were chosen, and the interface was kept sharp."}, "in_the_perfect_crystal": [{"defect": "N on a site", "searched": {"PET-MAD": {"starts": 5, "forms": 1}, "r²SCAN": {"forms": 1}}, "forms": [{"form": "A", "N": {"neighbours_A": {"Cu": [1.88, 1.89, 1.89, 1.89, 1.98]}, "next_atom_beyond_those_A": 3.03, "Voronoi_volume_A3": 9.6, "from_the_nearest_Cu_site_A": 1.63, "Bader_charge_e": -1.16}, "over_the_lowest_form_eV": {"r²SCAN": 0.0}}], "lowest_form_over_the_lowest_state_of_N_here_eV": {"r²SCAN": 0.8, "PBEsol": 0.87, "RPBE": 0.69}}, {"defect": "N as an interstitial", "searched": {"PET-MAD": {"starts": 23, "forms": 2, "paths": 8}, "r²SCAN": {"forms": 2, "paths": 1, "further_tops_looked_at": 3}}, "forms": [{"form": "A", "N": {"neighbours_A": {"Cu": [1.91, 1.91, 1.91, 1.91, 1.91, 1.92]}, "next_atom_beyond_those_A": 3.14, "Voronoi_volume_A3": 7.0, "Bader_charge_e": -1.26}, "over_the_lowest_form_eV": {"r²SCAN": 0.0}}, {"form": "B", "N": {"neighbours_A": {"Cu": [1.81, 1.81, 1.81, 1.82]}, "next_atom_beyond_those_A": 2.98, "Voronoi_volume_A3": 8.7, "Bader_charge_e": -1.09}, "over_the_lowest_form_eV": {"r²SCAN": 1.08}}], "lowest_form_over_the_lowest_state_of_N_here_eV": {"r²SCAN": 0.0, "PBEsol": 0.0, "RPBE": 0.0}, "main_hops": [{"hop": 1, "between_forms": ["A", "B"], "atoms_that_move_A": [["N", 1.55]], "N_at_the_top": {"neighbours_A": {"Cu": [1.81, 1.81, 1.81, 1.82]}, "next_atom_beyond_those_A": 2.98, "Voronoi_volume_A3": 8.7, "Bader_charge_e": -1.09}, "top": "Its higher end, as no barrier was found between the two.", "top_over_its_two_ends_eV": {"r²SCAN": [1.08, 0.0]}, "top_over_the_lowest_form_eV": {"r²SCAN": 1.08}}], "lowest_route_in_any_direction": {"hops_in_a_repeat": 2, "repeat_A": 2.53, "highest_hop": 1, "migration_barrier_eV": {"r²SCAN": 1.08, "PBEsol": 1.08, "RPBE": 0.86}}}], "at_the_interface": [{"defect": "N on a site", "searched": {"PET-MAD": {"starts": 25, "forms": 10}, "r²SCAN": {"forms": 2}}, "forms": [{"form": "A", "N": {"height_A": -1.83, "neighbours_A": {"Cu": [1.98, 1.98, 1.98, 1.99, 2.0, 2.01]}, "next_atom_beyond_those_A": 3.13, "Voronoi_volume_A3": 8.7, "from_the_nearest_Cu_site_A": 1.03, "Bader_charge_e": -1.14}, "host_atoms_well_off_their_sites": 2, "over_the_lowest_form_eV": {"r²SCAN": 0.0}}, {"form": "B", "N": {"height_A": -1.95, "neighbours_A": {"Cu": [1.88, 1.89, 1.89, 1.9, 1.92]}, "next_atom_beyond_those_A": 2.89, "Voronoi_volume_A3": 9.1, "from_the_nearest_Cu_site_A": 1.06, "Bader_charge_e": -1.15}, "host_atoms_well_off_their_sites": 2, "over_the_lowest_form_eV": {"r²SCAN": 0.11}}], "lowest_form_over_the_lowest_state_of_N_here_eV": {"r²SCAN": 0.35, "PBEsol": 0.48, "RPBE": 0.0}}, {"defect": "N as an interstitial", "searched": {"PET-MAD": {"starts": 138, "forms": 77, "paths": 638}, "r²SCAN": {"forms": 15, "paths": 14, "further_tops_looked_at": 28}}, "forms": [{"form": "A", "N": {"height_A": -1.75, "neighbours_A": {"Cu": [1.9, 1.93, 1.94, 1.98, 2.01, 2.07]}, "next_atom_beyond_those_A": 3.08, "Voronoi_volume_A3": 8.1, "Bader_charge_e": -1.18}, "over_the_lowest_form_eV": {"r²SCAN": 0.0}}, {"form": "B", "N": {"height_A": -1.81, "neighbours_A": {"Cu": [1.88, 1.9, 1.93, 1.96, 2.02, 2.03]}, "next_atom_beyond_those_A": 3.06, "Voronoi_volume_A3": 7.8, "Bader_charge_e": -1.2}, "over_the_lowest_form_eV": {"r²SCAN": 0.08}}, {"form": "C", "N": {"height_A": -1.74, "neighbours_A": {"Cu": [1.91, 1.93, 1.93, 1.98, 2.08, 2.09]}, "next_atom_beyond_those_A": 2.91, "Voronoi_volume_A3": 8.4, "Bader_charge_e": -1.18}, "over_the_lowest_form_eV": {"r²SCAN": 0.18}}, {"form": "D", "N": {"height_A": -1.81, "neighbours_A": {"Cu": [1.91, 1.92, 1.94, 1.95, 1.95, 1.99]}, "next_atom_beyond_those_A": 3.08, "Voronoi_volume_A3": 7.7, "Bader_charge_e": -1.21}, "atoms_between_sites": ["Cu", "N"], "host_atoms_well_off_their_sites": 1, "over_the_lowest_form_eV": {"r²SCAN": 0.26}}, {"form": "E", "N": {"height_A": -1.79, "neighbours_A": {"Cu": [1.87, 1.91, 1.94, 1.99, 1.99, 2.02]}, "next_atom_beyond_those_A": 3.09, "Voronoi_volume_A3": 7.9, "Bader_charge_e": -1.19}, "atoms_between_sites": ["Cu", "Cu", "Cu", "N"], "host_atoms_well_off_their_sites": 3, "over_the_lowest_form_eV": {"r²SCAN": 0.29}}, {"form": "F", "N": {"height_A": -1.9, "neighbours_A": {"Cu": [1.94, 1.95, 1.97, 1.97, 1.97, 2.03]}, "next_atom_beyond_those_A": 3.09, "Voronoi_volume_A3": 8.4, "Bader_charge_e": -1.17}, "atoms_between_sites": ["Cu", "Cu", "Cu", "N"], "host_atoms_well_off_their_sites": 3, "over_the_lowest_form_eV": {"r²SCAN": 0.3}}, {"form": "G", "N": {"height_A": -1.89, "neighbours_A": {"Cu": [1.89, 1.9, 1.91, 1.92, 1.92]}, "next_atom_beyond_those_A": 3.03, "Voronoi_volume_A3": 9.1, "Bader_charge_e": -1.14}, "atoms_between_sites": ["Cu", "Cu", "Cu", "N"], "host_atoms_well_off_their_sites": 3, "over_the_lowest_form_eV": {"r²SCAN": 0.38}}, {"form": "H", "N": {"height_A": -1.76, "neighbours_A": {"Cu": [1.89, 1.92, 1.94, 1.95, 2.06, 2.1]}, "next_atom_beyond_those_A": 2.97, "Voronoi_volume_A3": 8.3, "Bader_charge_e": -1.17}, "atoms_between_sites": ["Cu", "Cu", "Cu", "N"], "host_atoms_well_off_their_sites": 3, "over_the_lowest_form_eV": {"r²SCAN": 0.41}}, {"form": "I", "N": {"height_A": -1.94, "neighbours_A": {"Cu": [1.88, 1.89, 1.95, 1.99, 2.02, 2.04]}, "next_atom_beyond_those_A": 2.94, "Voronoi_volume_A3": 8.0, "Bader_charge_e": -1.19}, "atoms_between_sites": ["Cu", "Cu", "N"], "host_atoms_well_off_their_sites": 2, "over_the_lowest_form_eV": {"r²SCAN": 0.51}}], "lowest_form_over_the_lowest_state_of_N_here_eV": {"r²SCAN": 0.0, "PBEsol": 0.0, "RPBE": 0.01}, "main_hops": [{"hop": 1, "between_forms": ["I", "H"], "atoms_that_move_A": [["N", 0.98], ["Cu", 0.85]], "N_at_the_top": {"height_A": -1.94, "neighbours_A": {"Cu": [1.88, 1.89, 1.95, 1.99, 2.02, 2.04]}, "next_atom_beyond_those_A": 2.94, "Voronoi_volume_A3": 8.0, "Bader_charge_e": -1.19}, "top": "Its higher end, as no barrier was found between the two.", "top_over_its_two_ends_eV": {"r²SCAN": [0.0, 0.11]}, "top_over_the_lowest_form_eV": {"r²SCAN": 0.51}}, {"hop": 2, "between_forms": ["F", "C"], "atoms_that_move_A": [["N", 1.57], ["Cu", 1.54], ["Cu", 1.37], ["Cu", 0.87]], "N_at_the_top": {"height_A": -1.95, "neighbours_A": {"Cu": [1.81, 1.84, 1.85, 1.97]}, "next_atom_beyond_those_A": 2.27, "Voronoi_volume_A3": 8.9, "Bader_charge_e": -1.15}, "top_over_its_two_ends_eV": {"r²SCAN": [0.22, 0.34]}, "top_over_the_lowest_form_eV": {"r²SCAN": 0.52}}, {"hop": 3, "between_forms": ["D", "G"], "atoms_that_move_A": [["N", 1.58], ["Cu", 0.88], ["Cu", 0.83]], "N_at_the_top": {"height_A": -1.63, "neighbours_A": {"Cu": [1.9, 1.95, 1.96, 2.01, 2.01]}, "next_atom_beyond_those_A": 2.39, "Voronoi_volume_A3": 8.3, "Bader_charge_e": -1.15}, "top_over_its_two_ends_eV": {"r²SCAN": [0.28, 0.15]}, "top_over_the_lowest_form_eV": {"r²SCAN": 0.53}}, {"hop": 4, "between_forms": ["E", "I"], "atoms_that_move_A": [["N", 0.83]], "N_at_the_top": {"height_A": -1.84, "neighbours_A": {"Cu": [1.86, 1.87, 1.93, 1.99, 2.0]}, "next_atom_beyond_those_A": 2.35, "Voronoi_volume_A3": 8.3, "Bader_charge_e": -1.16}, "top_over_its_two_ends_eV": {"r²SCAN": [0.25, 0.03]}, "top_over_the_lowest_form_eV": {"r²SCAN": 0.54}}], "lowest_route_along_[-101]": {"hops_in_a_repeat": 22, "repeat_A": {"[-101]": 6.32, "[1-21]": 6.57}, "highest_hop": 4, "migration_barrier_eV": {"r²SCAN": 0.54, "PBEsol": 0.6, "RPBE": 0.54}}, "lowest_route_along_[1-21]": {"hops_in_a_repeat": 22, "repeat_A": {"[-101]": 6.32, "[1-21]": 6.57}, "highest_hop": 4, "migration_barrier_eV": {"r²SCAN": 0.54, "PBEsol": 0.6, "RPBE": 0.54}}}], "result": {"in the perfect crystal": {"carried_in_r²SCAN_by": "N as an interstitial", "activation_energy_eV": {"r²SCAN": 1.08, "PBEsol": 1.08, "RPBE": 0.86}}, "along [-101]": {"carried_in_r²SCAN_by": "N as an interstitial", "activation_energy_eV": {"r²SCAN": 0.54, "PBEsol": 0.6, "RPBE": 0.55}}, "along [1-21]": {"carried_in_r²SCAN_by": "N as an interstitial", "activation_energy_eV": {"r²SCAN": 0.54, "PBEsol": 0.6, "RPBE": 0.55}}, "segregation_energy_eV_negative_if_bound": {"r²SCAN": -0.55, "PBEsol": -0.56, "RPBE": -0.51}, "easiest_top_over_the_lowest_state_in_the_perfect_crystal_eV": {"r²SCAN": -0.01, "PBEsol": 0.04, "RPBE": 0.04}, "easiest_direction_less_the_perfect_crystal_eV": {"r²SCAN": -0.54, "PBEsol": -0.48, "RPBE": -0.31}, "agreement": "The methods agree on the sign. In r²SCAN, PBEsol and RPBE the activation energy is lower along the interface. They span 0.23 eV, or 43% of the largest.", "with_the_segregation_energy_counted": {"about": "That difference plus the segregation energy is the change in the activation energy of the flux of N, while it's dilute and in equilibrium with the perfect crystal. A strongly bound one soon fills its sites, and then gains less.", "easiest_direction_less_the_perfect_crystal_eV": {"r²SCAN": -1.09, "PBEsol": -1.04, "RPBE": -0.82}, "agreement": "The methods agree on the sign. In r²SCAN, PBEsol and RPBE that flux has a lower activation energy along the interface. They span 0.27 eV, or 25% of the largest."}, "log10_rates": {"about": "The common logarithm of (kT/h) exp(−E/kT), per second, with that activation energy as E. The prefactor is assumed, and entropies and correlation are left out, so it may be off by a few powers of ten.", "at_100_C": {"easiest direction": {"r²SCAN": 5.6, "PBEsol": 4.8, "RPBE": 5.5, "spread": 0.8}, "perfect crystal": {"r²SCAN": -1.7, "PBEsol": -1.7, "RPBE": 1.3, "spread": 3.0}}, "at_400_C": {"easiest direction": {"r²SCAN": 9.1, "PBEsol": 8.7, "RPBE": 9.0, "spread": 0.4}, "perfect crystal": {"r²SCAN": 5.1, "PBEsol": 5.1, "RPBE": 6.7, "spread": 1.6}}}}, "structures": {"of": "N as an interstitial, at the interface, relaxed in r²SCAN", "cell_A": [[8.849, 2.1896, 0.0], [-6.3207, 6.5687, 0.0], [0.0, 0.0, 24.7168]], "interface_at_z_A": 12.36, "symbols": "Cu Cu Cu Cu Cu Cu Cu Cu Cu Cu Cu Cu Cu N N N N N N N N N Al Al Al Al Al Al Al Al Al Cu Cu Cu Cu Cu Cu Cu Cu Cu Cu Cu Cu Cu Cu Cu Cu Cu Cu Cu Cu Cu Cu Cu Cu Cu Cu Cu Cu Cu Cu Cu Cu Cu Cu Cu Cu Cu Cu Cu Cu Cu Cu Cu Cu Cu Cu Cu Cu Cu Cu Cu Cu Cu Cu Cu Cu Cu Cu Cu Cu Cu Cu Cu Cu Cu Cu Cu Cu Cu Cu Cu Cu Cu Cu Cu N N N N N N N N N Al Al Al Al Al Al Al Al Al N N N N N N N N N Al Al Al Al Al Al Al Al Al N N N N N N N N N Al Al Al Al Al Al Al Al Al N", "lowest_form_A": [[5.06, 5.32, 23.73], [-5.07, 5.36, 23.77], [-0.0, 0.98, 23.82], [-1.25, 3.17, 23.73], [-2.55, 5.35, 23.73], [2.51, 0.97, 23.88], [1.28, 3.16, 23.88], [0.02, 5.35, 23.77], [-1.28, 7.52, 23.82], [3.79, 3.14, 23.88], [2.55, 5.34, 23.82], [1.26, 7.53, 23.75], [6.32, 3.14, 23.77], [-2.94, 5.58, 20.79], [-0.85, 3.39, 20.79], [-0.0, 6.32, 20.79], [1.27, 1.2, 20.8], [2.1, 4.13, 20.8], [2.95, 7.04, 20.79], [4.22, 1.95, 20.8], [5.05, 4.87, 20.79], [7.16, 2.67, 20.79], [-3.35, 7.28, 21.42], [-1.26, 5.09, 21.43], [-0.41, 8.02, 21.44], [0.83, 2.9, 21.42], [1.68, 5.84, 21.44], [2.53, 8.74, 21.44], [3.79, 3.66, 21.42], [-4.21, 4.38, 21.43], [6.73, 4.37, 21.43], [6.32, 4.6, 1.12], [-3.81, 4.6, 1.12], [-5.08, 6.78, 1.18], [-0.02, 2.42, 1.17], [-1.28, 4.61, 1.11], [-2.54, 6.78, 1.17], [2.52, 2.41, 1.21], [1.25, 4.62, 1.18], [-0.0, 6.79, 1.16], [5.06, 2.4, 1.18], [3.79, 4.61, 1.17], [2.51, 6.8, 1.16], [7.58, 2.4, 1.16], [-1.29, 1.67, 3.21], [-2.55, 3.86, 3.18], [-3.81, 6.04, 3.21], [1.24, 1.67, 3.22], [-0.03, 3.86, 3.2], [-1.28, 6.04, 3.2], [3.78, 1.67, 3.22], [2.51, 3.87, 3.22], [1.25, 6.06, 3.22], [6.3, 1.67, 3.22], [5.04, 3.87, 3.21], [3.78, 6.06, 3.21], [2.51, 8.24, 3.22], [-2.56, 5.3, 5.27], [2.49, 0.93, 5.27], [1.24, 3.13, 5.27], [-0.03, 5.3, 5.27], [-1.3, 7.49, 5.26], [3.77, 3.12, 5.26], [2.51, 5.32, 5.27], [1.24, 7.5, 5.28], [6.29, 3.12, 5.26], [5.03, 5.31, 5.26], [-5.08, 5.31, 5.28], [-0.03, 0.93, 5.28], [-1.29, 3.13, 5.27], [-1.31, 4.58, 7.35], [-2.59, 6.76, 7.31], [2.49, 2.38, 7.33], [1.23, 4.58, 7.32], [-0.05, 6.76, 7.3], [5.03, 2.35, 7.3], [3.75, 4.55, 7.31], [2.49, 6.75, 7.35], [7.55, 2.38, 7.33], [6.32, 4.57, 7.31], [-3.84, 4.55, 7.35], [-5.11, 6.75, 7.34], [-0.01, 2.4, 7.32], [-0.07, 3.86, 9.42], [-1.35, 6.09, 9.37], [3.75, 1.68, 9.42], [2.39, 3.82, 9.41], [1.14, 6.05, 9.37], [6.31, 1.66, 9.4], [5.08, 3.76, 9.26], [3.68, 5.96, 9.42], [2.51, 8.14, 9.45], [-1.19, 1.6, 9.37], [-2.53, 3.86, 9.44], [-3.84, 6.03, 9.38], [1.25, 1.61, 9.43], [1.03, 3.03, 11.43], [-1.14, 4.88, 11.42], [-1.24, 7.63, 11.43], [3.89, 3.54, 11.39], [2.04, 5.31, 11.42], [1.16, 7.56, 11.53], [-4.05, 4.64, 11.44], [0.02, 0.77, 11.44], [6.67, 4.56, 11.44], [2.62, 0.8, 11.42], [-3.37, 7.3, 13.32], [-1.25, 5.09, 13.32], [-0.41, 7.99, 13.22], [0.86, 2.92, 13.35], [1.71, 5.85, 13.26], [8.82, 2.2, 13.26], [3.81, 3.65, 13.32], [-4.2, 4.42, 13.35], [6.75, 4.38, 13.34], [-2.92, 5.6, 13.88], [-0.83, 3.4, 13.89], [0.01, 6.3, 13.86], [1.26, 1.21, 13.89], [2.13, 4.14, 13.89], [2.97, 7.08, 13.85], [4.22, 1.95, 13.86], [5.06, 4.89, 13.87], [7.14, 2.68, 13.85], [-2.93, 5.6, 15.8], [-0.83, 3.4, 15.8], [0.01, 6.32, 15.77], [1.26, 1.21, 15.79], [2.12, 4.14, 15.79], [2.95, 7.06, 15.77], [4.23, 1.94, 15.78], [5.06, 4.87, 15.79], [7.16, 2.66, 15.77], [-3.36, 7.3, 16.38], [-1.25, 5.11, 16.38], [-0.42, 8.02, 16.38], [0.85, 2.92, 16.38], [1.7, 5.84, 16.38], [2.52, 8.76, 16.38], [3.8, 3.65, 16.38], [4.64, 6.58, 16.36], [6.74, 4.37, 16.37], [-3.37, 7.3, 18.29], [-1.25, 5.1, 18.29], [-0.42, 8.02, 18.29], [0.85, 2.91, 18.29], [1.69, 5.84, 18.29], [2.53, 8.76, 18.29], [3.8, 3.64, 18.29], [4.64, 6.57, 18.28], [6.74, 4.37, 18.28], [-2.94, 5.59, 18.87], [-0.84, 3.4, 18.87], [0.0, 6.32, 18.89], [1.27, 1.21, 18.89], [2.11, 4.13, 18.89], [2.95, 7.05, 18.88], [4.22, 1.94, 18.89], [5.06, 4.87, 18.87], [7.16, 2.67, 18.88], [-3.85, 2.9, 10.61]], "top_of_the_easiest_route_A": [[5.06, 5.32, 23.73], [-5.07, 5.36, 23.77], [-0.0, 0.98, 23.82], [-1.25, 3.17, 23.73], [-2.55, 5.35, 23.73], [2.51, 0.97, 23.88], [1.28, 3.16, 23.88], [0.02, 5.35, 23.77], [-1.28, 7.52, 23.82], [3.79, 3.14, 23.88], [2.55, 5.34, 23.82], [1.26, 7.53, 23.75], [6.32, 3.14, 23.77], [-2.94, 5.58, 20.79], [-0.85, 3.39, 20.79], [-0.0, 6.32, 20.79], [1.27, 1.2, 20.8], [2.1, 4.13, 20.8], [2.95, 7.04, 20.79], [4.22, 1.95, 20.8], [5.05, 4.87, 20.79], [7.16, 2.67, 20.79], [-3.35, 7.28, 21.42], [-1.26, 5.09, 21.43], [-0.41, 8.02, 21.44], [0.83, 2.9, 21.42], [1.68, 5.84, 21.44], [2.53, 8.74, 21.44], [3.79, 3.66, 21.42], [-4.21, 4.38, 21.43], [6.73, 4.37, 21.43], [6.32, 4.6, 1.11], [-3.81, 4.6, 1.11], [-5.08, 6.78, 1.17], [-0.02, 2.42, 1.16], [-1.28, 4.61, 1.1], [-2.54, 6.78, 1.16], [2.52, 2.42, 1.2], [1.25, 4.62, 1.17], [-0.0, 6.79, 1.14], [5.06, 2.4, 1.17], [3.79, 4.61, 1.16], [2.51, 6.8, 1.16], [7.58, 2.4, 1.14], [-1.29, 1.66, 3.18], [-2.55, 3.85, 3.17], [-3.81, 6.04, 3.2], [1.23, 1.67, 3.21], [-0.03, 3.86, 3.18], [-1.29, 6.04, 3.18], [3.77, 1.67, 3.2], [2.5, 3.88, 3.22], [1.25, 6.05, 3.2], [6.31, 1.66, 3.19], [5.04, 3.87, 3.2], [3.77, 6.06, 3.21], [2.51, 8.24, 3.21], [-2.56, 5.29, 5.24], [2.49, 0.94, 5.25], [1.22, 3.13, 5.26], [-0.04, 5.3, 5.22], [-1.3, 7.5, 5.22], [3.75, 3.13, 5.25], [2.5, 5.32, 5.28], [1.25, 7.5, 5.24], [6.28, 3.11, 5.24], [5.02, 5.31, 5.27], [-5.08, 5.32, 5.29], [-0.03, 0.93, 5.27], [-1.3, 3.09, 5.22], [-1.3, 4.5, 7.25], [-2.61, 6.76, 7.26], [2.46, 2.4, 7.32], [1.2, 4.57, 7.3], [-0.04, 6.76, 7.21], [4.99, 2.39, 7.26], [3.74, 4.57, 7.34], [2.5, 6.76, 7.34], [7.56, 2.37, 7.28], [6.28, 4.54, 7.29], [-3.82, 4.55, 7.36], [-5.09, 6.76, 7.36], [-0.03, 2.37, 7.33], [-0.05, 3.82, 9.44], [-1.31, 5.93, 9.12], [3.71, 1.72, 9.31], [2.44, 3.88, 9.41], [1.18, 6.03, 9.29], [6.27, 1.64, 9.24], [5.04, 3.87, 9.37], [3.69, 6.02, 9.49], [2.43, 8.21, 9.42], [-1.29, 1.62, 9.33], [-2.53, 3.78, 9.41], [-3.88, 5.94, 9.47], [1.23, 1.62, 9.47], [1.22, 3.13, 11.43], [-1.43, 5.34, 11.4], [-0.62, 8.24, 11.54], [3.81, 3.68, 11.44], [2.12, 5.6, 11.43], [3.52, 7.87, 11.54], [-3.74, 3.99, 11.45], [-0.2, 1.08, 11.46], [6.4, 4.17, 11.41], [2.89, 0.92, 11.44], [-3.36, 7.31, 13.36], [-1.27, 5.11, 13.29], [-0.4, 8.04, 13.4], [0.86, 2.92, 13.32], [1.71, 5.83, 13.3], [8.89, 2.19, 13.23], [3.8, 3.65, 13.37], [-4.21, 4.39, 13.31], [6.75, 4.37, 13.31], [-2.94, 5.61, 13.88], [-0.84, 3.41, 13.83], [0.02, 6.31, 13.84], [1.28, 1.22, 13.9], [2.11, 4.14, 13.9], [2.94, 7.05, 13.9], [4.22, 1.95, 13.93], [5.06, 4.86, 13.9], [7.2, 2.67, 13.88], [-2.94, 5.6, 15.8], [-0.84, 3.4, 15.76], [0.01, 6.32, 15.78], [1.27, 1.21, 15.8], [2.11, 4.13, 15.81], [2.96, 7.06, 15.79], [4.22, 1.95, 15.83], [5.07, 4.87, 15.8], [7.19, 2.68, 15.79], [-3.36, 7.3, 16.39], [-1.25, 5.1, 16.37], [-0.4, 8.02, 16.37], [0.84, 2.92, 16.38], [1.69, 5.84, 16.39], [2.54, 8.76, 16.4], [3.8, 3.65, 16.4], [4.64, 6.57, 16.39], [6.76, 4.38, 16.37], [-3.37, 7.29, 18.3], [-1.26, 5.1, 18.28], [-0.41, 8.02, 18.29], [0.84, 2.91, 18.3], [1.69, 5.84, 18.29], [2.53, 8.75, 18.3], [3.8, 3.65, 18.3], [4.64, 6.57, 18.29], [6.74, 4.37, 18.28], [-2.94, 5.59, 18.88], [-0.84, 3.4, 18.88], [0.0, 6.32, 18.88], [1.27, 1.21, 18.89], [2.11, 4.13, 18.89], [2.95, 7.05, 18.89], [4.22, 1.94, 18.89], [5.06, 4.87, 18.88], [7.16, 2.67, 18.88], [4.63, 0.54, 10.52]]}, "run_times": ["search for forms and paths on the learned potential PET-MAD, 16 runs (108 to 161 atoms): 2 to 531 s each on 8 vCPUs (AMD EPYC, Intel Xeon).", "search for forms and paths on the learned potential PET-MAD (161 atoms): 9,785 s on 16 vCPUs (AMD EPYC).", "force constants on the learned potential PET-MAD, from which DFT's optimiser starts, 12 runs (160 to 161 atoms): 63 to 274 s each on 8 vCPUs (AMD EPYC, Intel Xeon).", "r²SCAN relaxations of forms, paths and saddles in the DFT code, 17 runs (160 to 161 atoms): 11 to 200 s each on one H100.", "r²SCAN single point, with a search for lower electronic states, in the DFT code, 18 runs (108 to 161 atoms): 39 to 63 s each on one H100.", "PBEsol stresses of the perfect crystal, for its lattice, in the DFT code (1 atoms): 4 s on 16 vCPUs (AMD EPYC).", "PBEsol single point, with a search for lower electronic states, in the DFT code, 8 runs (108 to 161 atoms): 23 to 32 s each on one H100.", "RPBE stresses of the perfect crystal, for its lattice, in the DFT code (1 atoms): 5 s on 16 vCPUs (AMD EPYC).", "RPBE single point, with a search for lower electronic states, in the DFT code, 8 runs (108 to 161 atoms): 25 to 33 s each on one H100.", "r²SCAN single point, with a search for lower electronic states, in the DFT code (160 atoms): 44 s on one H200.", "PBEsol single point, with a search for lower electronic states, in the DFT code (160 atoms): 29 s on one H200.", "RPBE single point, with a search for lower electronic states, in the DFT code (160 atoms): 29 s on one H200.", "r²SCAN relaxations of forms, paths and saddles in the DFT code, 5 runs (108 to 109 atoms): 190 to 2,265 s each on 8 vCPUs (AMD EPYC 9755).", "r²SCAN single point, with a search for lower electronic states, in the DFT code (108 atoms): 481 s on 16 vCPUs (AMD EPYC)."]}